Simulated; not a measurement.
{"formula": "Rb2Ni3S4", "space_group": "P6_3/mmc", "property": "orbital make-up of the electronic states", "method": {"name": "r²SCAN, with Löwdin's projections of the states", "program": "our DFT code", "known_error": "In our tests on 61 crystals, our DFT code and VASP agreed within 0.05 eV on a centre and 1 point on a share nine times in ten, but another choice of orbitals often changes a share by 10 to 60% of itself, and typically moves a centre by 0.1 eV, or by 0.3 for an early metal's d and 0.7 for a metal's p."}, "notes": ["Our DFT code projects the states on free atoms' orbitals, made orthogonal by Löwdin's method, and our own script averages over energy, so counts and shares are approximate.", "A shell's centre is the mean energy of the middle 80% of its filled states, over all its element's atoms, and its marks are the means around their 10% and 90% points. Its count includes its share of the bonds, so a formally empty shell has one too.", "Energies are from the valence-band top, and states are counted down to −12 eV, or −17 for Rb 4p and S 3p. A shell may have gaps between its marks, so its centre is a mean and needn't be a level. Weight in a distant band can pull a mark far out, and the centre too.", "The shares of the highest filled and the lowest empty state are means over any states that are degenerate with them. Those within 0.3 eV can differ, since a flatter band nearby can outweigh that state.", "The rest of the states lies in shells that aren't named, such as most elements' outer s, or in no orbital, as between the atoms. Most metals' empty p shells aren't projected on, so their neighbours' counts and shares take in part of that weight.", "These states are calculated without spin–orbit coupling, which would split Rb 4p."], "structure": {"cell": {"a": 5.794, "c": 14.404}, "sites": [["Rb", "4f", "1/3", "2/3", 0.0943], ["Ni", "6h", 0.8336, 0.6672, 0.25], ["S", "4e", 0, 0, 0.151], ["S", "4f", "1/3", "2/3", 0.65]], "relaxed_in": "r²SCAN", "starting_structure": "a guess, made by putting other elements into another crystal's structure, and relaxing or resizing it with learned potentials"}, "values": {"filled_shells": {"Rb 4p": {"electrons_per_atom": 6.0, "centre_eV": -11.55, "lower_mark_eV": -11.7, "upper_mark_eV": -11.4}, "Ni 3d": {"electrons_per_atom": 8.7, "centre_eV": -1.54, "lower_mark_eV": -4.1, "upper_mark_eV": -0.3}, "S 3p": {"electrons_per_atom": 4.8, "centre_eV": -3.7, "lower_mark_eV": -5.6, "upper_mark_eV": -1.1}}, "shares_within_0.3_eV_of_the_valence_band_top_percent": {"Ni 3d": 72, "S 3p": 25, "the rest": 3}, "shares_within_0.3_eV_of_the_conduction_band_bottom_percent": {"Ni 3d": 46, "S 3p": 41, "the rest": 13}, "shares_of_the_highest_filled_state_percent": {"S 3p": 50, "Ni 3d": 50, "the rest": 1}, "shares_of_the_lowest_empty_state_percent": {"Ni 3d": 47, "S 3p": 35, "the rest": 18}}, "ground_state": {"method": "r²SCAN", "program": "our DFT code", "energy_above_hull_meV_per_atom": 0, "magnetic_order": "none"}, "notes_on_the_results": {"notes": ["The highest energy at which Rb 4p holds most of the states is −11.31 eV, and the next band begins 5.15 eV above that.", "The remaining notes are on the crystal's structure and ground state.", "At its size, the gap in r²SCAN is typically 20 to 40% too narrow, by our tests, and can be under half the real one."]}, "run_times": {"this_property": ["Our DFT code, r²SCAN single point with density of states (18 atoms, 75 k-points, 484-point k-mesh for the density of states): 20 s on 16 vCPUs (Intel Xeon)."]}}